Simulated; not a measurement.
{"formula": "La2GeO4Se", "space_group": "Pbcm", "property": "orbital make-up of the electronic states", "method": {"name": "r²SCAN, with Löwdin's projections of the states", "program": "our DFT code", "known_error": "In our tests on 61 crystals, our DFT code and VASP agreed within 0.05 eV on a centre and 1 point on a share nine times in ten, but another choice of orbitals often changes a share by 10 to 60% of itself, and typically moves a centre by 0.1 eV, or by 0.3 for an early metal's d and 0.7 for a metal's p."}, "notes": ["Our DFT code projects the states on free atoms' orbitals, made orthogonal by Löwdin's method, and our own script averages over energy, so counts and shares are approximate.", "A shell's centre is the mean energy of the middle 80% of its filled states, over all its element's atoms, and its marks are the means around their 10% and 90% points. Its count includes its share of the bonds, so a formally empty shell has one too.", "What a shell has below the lowest energy that is counted, as in the 2s bands of N, O and F, is left out, so its count can be short.", "Energies are from the valence-band top, and states are counted down to −12 eV, or −17 for Ge 4s. A shell may have gaps between its marks, so its centre is a mean and needn't be a level. Weight in a distant band can pull a mark far out, and the centre too.", "The shares of the highest filled and the lowest empty state are means over any states that are degenerate with them. Those within 0.3 eV can differ, since a flatter band nearby can outweigh that state.", "The rest of the states lies in shells that aren't named, such as most elements' outer s, or in no orbital, as between the atoms. At the lowest empty state it is so large that the named shells are a poor description. Most metals' empty p shells aren't projected on, so their neighbours' counts and shares take in part of that weight.", "The d shell of La is wide enough to take in part of the neighbours' states, so its weight in the filled states can be too high.", "The f shell of La is empty in the free atom, so its count is mixed in from other states, and its weight in the filled states depends much on the projection.", "r²SCAN puts the empty f levels of La too low, so their share of the lowest empty states can be too high.", "These states are calculated without spin–orbit coupling, which would split Se 4p.", "The remaining notes are on the crystal's structure and ground state.", "The gap in r²SCAN is typically 20 to 30% too narrow, by our tests."], "structure": {"cell": {"a": 6.397, "b": 7.41, "c": 11.411}, "sites": [["La", "4c", 0.1053, 0.25, 0], ["La", "4d", 0.3688, 0.5315, 0.25], ["Ge", "4c", 0.61, 0.25, 0], ["O", "8e", 0.2245, 0.5691, 0.0361], ["O", "8e", 0.4403, 0.2402, 0.6217], ["Se", "4d", 0.0828, 0.8836, 0.25]], "relaxed_in": "r²SCAN", "starting_structure": "a guess, made by putting other elements into another crystal's structure, and relaxing or resizing it with learned potentials"}, "values": {"filled_shells": {"La 5d": {"electrons_per_atom": 1.2, "centre_eV": -4.1, "lower_mark_eV": -8.1, "upper_mark_eV": -1.3}, "La 4f": {"electrons_per_atom": 0.2, "centre_eV": -3.25, "lower_mark_eV": -6.1, "upper_mark_eV": -0.9}, "Ge 4s": {"electrons_per_atom": 0.5, "centre_eV": -8.82, "lower_mark_eV": -10.3, "upper_mark_eV": -8.4}, "Ge 4p": {"electrons_per_atom": 1.0, "centre_eV": -6.05, "lower_mark_eV": -6.5, "upper_mark_eV": -5.2}, "O 2p": {"electrons_per_atom": 4.9, "centre_eV": -4.4, "lower_mark_eV": -6.8, "upper_mark_eV": -3.2}, "Se 4p": {"electrons_per_atom": 4.7, "centre_eV": -1.31, "lower_mark_eV": -2.3, "upper_mark_eV": -0.5}}, "shares_within_0.3_eV_of_the_valence_band_top_percent": {"Se 4p": 85, "La 5d": 7, "La 4f": 3, "O 2p": 3, "the rest": 2}, "shares_within_0.3_eV_of_the_conduction_band_bottom_percent": {"La 4f": 81, "La 5d": 12, "Ge 4s": 2, "O 2p": 1, "the rest": 3}, "shares_of_the_highest_filled_state_percent": {"Se 4p": 87, "La 5d": 5, "La 4f": 3, "O 2p": 3, "the rest": 2}, "shares_of_the_lowest_empty_state_percent": {"La 4f": 30, "Ge 4s": 15, "La 5d": 9, "O 2p": 6, "the rest": 40}}, "ground_state": {"method": "r²SCAN", "program": "our DFT code", "energy_above_hull_meV_per_atom": 0, "magnetic_order": "none"}, "run_times": {"this_property": ["Our DFT code, r²SCAN single point with density of states (32 atoms, 48 k-points, 360-point k-mesh for the density of states): 82 s on 16 vCPUs (AMD EPYC)."]}}